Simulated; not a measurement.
{"formula": "Pt3V2S8", "space_group": "Pbam", "property": "elastic stiffness", "method": {"name": "r²SCAN, from the stresses under strains of about 1% with the atoms relaxed, at 0 K", "program": "dft", "known_error": "In our tests of r²SCAN on semiconductors and insulators without moments, the bulk modulus was typically 6% from the measured one (167 crystals), and the shear modulus 4%, mostly too high (57). The strained cells have tetrahedra with Blöchl's correction."}, "notes": ["The constants are the independent ones, in Voigt's notation, with x along a and y in the plane of a and b.", "The first three moduli are a polycrystal's, as Hill's means of Reuss's and Voigt's bounds, and they give the sound speeds and the Debye temperature. The hydrostatic bulk modulus is a single crystal's, in the limit of zero pressure. The minimum conductivity is Cahill's estimate of what vibrations alone would carry in the same solid fully disordered, at high temperature, and isn't the crystal's.", "An elastically stable crystal can still have unstable vibrations.", "The values leave out spin–orbit coupling."], "caution": "Some of these results are doubtful; see the notes after them.", "values": {"bulk_modulus_GPa": 38.6, "shear_modulus_GPa": 24.1, "young_modulus_GPa": 59.9, "poisson_ratio": 0.24, "elastically_stable": true, "elastic_constants_GPa": {"C11": 50.2, "C12": 20.1, "C13": 14.8, "C22": 65.4, "C23": 18.0, "C33": 156, "C44": 8.7, "C55": 21.6, "C66": 42.1}, "density_g_per_cm3": 6.26, "hydrostatic_bulk_modulus_GPa": 35.2, "bulk_modulus_bounds_GPa": [35.2, 42.0], "shear_modulus_bounds_GPa": [19.1, 29.1], "universal_anisotropy_index": 2.8, "bulk_over_shear_modulus": 1.6, "young_moduli_along_x_y_z_GPa": [43.5, 56.4, 149], "linear_compressibilities_along_x_y_z_per_TPa": [14.9, 9.64, 3.87], "longitudinal_sound_speed_km_per_s": 3.36, "transverse_sound_speed_km_per_s": 1.96, "mean_sound_speed_km_per_s": 2.18, "debye_temperature_K": 242, "minimum_lattice_thermal_conductivity_W_per_m_K": 0.56}, "structure": {"cell": {"a": 10.292, "b": 14.273, "c": 3.407}, "sites": [["Pt", "2a", 0, 0, 0], ["Pt", "4g", 0.1333, 0.2739, 0], ["V", "4h", 0.2033, 0.8736, 0.5], ["S", "4g", 0.0412, 0.8413, 0], ["S", "4g", 0.2252, 0.9925, 0], ["S", "4h", 0.0691, 0.3757, 0.5], ["S", "4h", 0.2383, 0.7112, 0.5]], "relaxed_in": "r²SCAN", "starting_structure": "a guess, made by putting other elements into another crystal's structure, and relaxing or resizing it with learned potentials"}, "ground_state": {"method": "r²SCAN", "program": "dft", "energy_above_hull_meV_per_atom": 50, "magnetic_order": "none"}, "notes_on_the_results": {"notes": ["The crystal is so anisotropic that its polycrystal's shear modulus, and what follows from that, is only a rough guide.", "The remaining notes are on the crystal's structure and ground state.", "In r²SCAN, a gap as narrow as this crystal's is often half the real one, or less."]}, "run_times": {"this_property": ["r²SCAN relaxation in a fixed cell for the elastic constants, 7 runs (26 atoms, 700 k-points): from 48 s (4 steps) to 2.8 min (6 steps) on 16 vCPUs, summing to 14 min.", "r²SCAN single point for the elastic constants (26 atoms, 700 k-points): 56 s on 16 vCPUs (Intel Xeon).", "Together these used 3.9 vCPU-hours."]}}